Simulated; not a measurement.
{"material": "Fd-3m NdPt₂(111) on P-3m1 La₂O₂S(0001)", "family": "metals on semiconductors and insulators", "design": {"substrate": "La2O2S", "film": "NdPt2", "fit": 1}, "method": "One abrupt interface between two stoichiometric slabs in vacuum, at 0 K, with the film strained to the substrate. The bulk runs that line the slabs up are on that build too, but HSE06's edges are from an earlier one, and keep the places that they have there against the middle of r²SCAN+rVV10's gap. Indices are on the axes of each space group's standard setting. Each crystal was relaxed beforehand in r²SCAN+rVV10 in VASP. The learned potential PET-MAD ranked its faces and endings, and with D3 chose the arrangement, and but for magnetic metals and some other magnets set the film's thinning and inner displacements and each slab's far face, which DFT holds as they are. On earlier builds of our DFT code (PAW, 480 eV, dipole correction), r²SCAN+rVV10 first relaxed up to 6 Å on each side of the interface, and the same atoms of each slab alone, for up to three pairs of endings. The values are those of the pair with the highest work of separation less the cost of its two cuts, which is the potential's less what the bare slabs gain in DFT. Band edges are those of the unstrained bulk crystals in HSE06, plus any spin–orbit shift, lined up by the atoms' potentials in each slab's middle, and followed to the interface along any field there. The spin–orbit shifts of La₂O₂S are from r²SCAN in VASP.", "check_against_measurements": {"summary": "The barriers were compared with published measurements on 249 pairs, whatever face was measured and with a pair's two barriers related by its measured gap, and were 0.45 eV off for electrons and 0.53 for holes (root mean square), with the largest misses on wide gaps. Their differences between two substrates under one metal beat predicting none, though for electrons only narrowly without the gaps of over 5 eV, but those between two metals on one substrate didn't: they were 0.44 eV off against 0.38, though 70% of those measured at 0.2 eV or more had the right sign. The works were compared with those of 62 pairs, mostly from liquid drops on ceramics or glass and then raised by 28% (the median by which the solid metals' calculated surface energies exceed their liquids' measured surface tensions), and were 0.76 J/m² too high on average, most of all on nitrides, SiC and diamond, and their differences were worse than predicting none (1.04 against 0.54 J/m²). The dipole is unchecked. Where two metals' barriers were calculated to differ by 0.65 eV or more, the measured difference was typically a third of that, so a ranking of metals is the calculation's, and may not hold in real contacts. The 25 electron barriers that were calculated at 0.6 eV or less, with 1.5 eV or more for holes, were 0.5 eV too low on average. About a fifth of the library was added after this comparison: most of its magnets, ordered alloys and semimetals, every crystal of over 24 atoms, and those with Pr, Nd or a noble gas. Eleven electron barriers with those metals, seven of them Cr's, were then 0.77 eV off, or 0.43 without Cr on BN, which was 2.2 eV too low. Three more were stopped unfinished.", "properties": {"electron barrier": {"bar": "missed, with an error in a change of substrate of 0.63 eV, against a bar of 0.40 and 1.31 for predicting no change", "least_change_taken_as_resolved": "0.65 eV"}, "hole barrier": {"bar": "missed, with an error in a change of substrate of 0.80 eV, against a bar of 0.40 and 1.71 for predicting no change", "least_change_taken_as_resolved": "0.8 eV"}}, "failed": {"a barrier's change between two metals on one substrate": "an error of 0.44 eV, against a bar of 0.40 and 0.38 for predicting no change", "work of separation": "an error in a change of 1.04 J/m², against a bar of 0.45 and 0.54 for predicting no change"}}, "known_limit": "Against measurements of liquid metals on crystals with a gap, this method's works of separation did worse than predicting no change. They are those of ideal, clean faces, and can be many times the measured ones, above all on diamond, SiC and nitrides.", "warnings": ["Nothing tests how far the two crystals would react in time, or whether this interface could be grown. Other faces, endings or oxygen contents can give very different values."], "caution": "Some of these results are doubtful; see the notes after them.", "substrate": {"formula": "La2O2S", "space_group": "P-3m1", "lattice_lengths_A": [4.042, 4.042, 6.931], "face": "(0001)", "cells_in_the_ending": 1, "outer_planes_before_relaxing": "O, La at 0.6 Å, S at 2.6 Å", "on_the_relaxed_bare_face": "each element's outermost atom lies at a depth of 0.0 Å for O, 0.6 Å for La and 2.5 Å for S", "hse06_gap_eV": 4.08, "r2scan_rvv10_gap_without_spin_orbit_coupling_eV": 3.34, "spin_orbit_coupling_included": true, "bare_ionisation_energy_eV": 5.55, "bare_electron_affinity_eV": 1.47}, "film": {"formula": "NdPt2", "space_group": "Fd-3m", "lattice_lengths_A": [7.74, 7.74, 7.74], "face": "(111)", "cells_in_the_ending": 1, "outer_planes_before_relaxing": "Pt, Nd at 0.6 Å, Pt₃ at 2.2 Å", "on_the_relaxed_bare_face": "each element's outermost atom lies at a depth of 0.0 Å for Pt and 0.4 Å for Nd", "note": "The lattice lengths are the unstrained crystal's, and the bare levels the strained film's.", "bare_work_function_eV": 4.09}, "fit": "4 cells of NdPt₂(111) on 7 of La₂O₂S(0001), with [01-1] along [5-4-10], in 99.1 Å² and 177 atoms; the film is strained by −2.3% and −2.3% in the plane and +2.3% along its normal", "values": {"electron_barrier_eV": 0.91, "hole_barrier_eV": 3.17, "work_of_separation_J_per_m2": 1.34, "shortest_distance_across_A": 2.2, "interface_dipole_eV": 1.7}, "standard_errors": {}, "definitions": {"electron_barrier_eV": "The substrate's conduction edge less the Fermi level.", "hole_barrier_eV": "The Fermi level less the substrate's valence edge.", "work_of_separation_J_per_m2": "The energy to part the interface into two relaxed slabs, with the film still strained.", "shortest_distance_across_A": "The shortest distance between an atom of the substrate and one of the film.", "interface_dipole_eV": "How far joining raises the film's levels against the substrate's, from where a common vacuum level puts them."}, "search": ["the learned potential PET-MAD, with D3's dispersion, relaxed 48 placings of 3 pairs of endings, and has a work of separation of 1.47 J/m² for this one", "La₂O₂S ends, before relaxing and in one cell of its face, in O, La at 0.6 Å, S at 2.6 Å", "NdPt₂ ends, before relaxing and in one cell of its face, in Pt, Nd at 0.6 Å, Pt₃ at 2.2 Å", "the potential has no spin, and was given La in place of Nd"], "other_endings": ["in the same DFT with NdPt₂ ending in Nd, Pt at 0.6 Å, Nd at 1.1 Å, Pt₃ at 2.8 Å, which ranks 0.51 J/m² behind: electron barrier 1.16 eV, hole barrier 2.93 eV, dipole +0.95 eV and work of separation 1.11 J/m², with a bare work function of 3.58 eV for NdPt₂ and Nd–O nearest across (its joined cell's furthest atom, of O, moved 0.77 Å)", "in the same DFT with NdPt₂ ending in Nd, Pt₃ at 1.7 Å, which ranks 0.59 J/m² behind: electron barrier 0.38 eV, hole barrier 3.70 eV, dipole +0.61 eV and work of separation 0.78 J/m², with a bare work function of 2.47 eV for NdPt₂ and Nd–O nearest across (its joined cell's furthest atom, of O, moved 0.46 Å; less sure, for charge in r²SCAN's own bands)"], "bonding": "shortest distance across 2.20 Å (Pt–O, the film's atom first); contacts within 1.17 times their covalent radii and 0.7 Å of both atoms' shortest: Pt–O 3.0 per nm² at 2.20–2.24 Å, Nd–O 5.0 per nm² at 2.34–2.57 Å, Pt–La 1.0 per nm² at 2.66 Å", "structure": {"cell_A": [[-2.021, 10.502, 0.0], [-8.085, -7.002, 0.0], [0.0, 0.0, 48.0]], "symbols": "O La S La O O La S La O O La S La O O La S La O O La S La O O La S La O O La S La O O La S La O O La S La O O La S La O O La S La O O La S La O O La S La O O La S La O O La S La O O La S La O O La S La O O La S La O O La S La O O La S La O O La S La O Nd Pt Pt Pt Nd Pt Nd Pt Pt Pt Nd Pt Nd Pt Pt Pt Nd Pt Nd Pt Pt Pt Nd Pt Nd Pt Pt Pt Nd Pt Nd Pt Pt Pt Nd Pt Nd Pt Pt Pt Nd Pt Nd Pt Pt Pt Nd Pt Nd Pt Pt Pt Nd Pt Nd Pt Pt Pt Nd Pt Nd Pt Pt Pt Nd Pt Nd Pt Pt Pt Nd Pt", "substrate_atoms": 105, "positions_from_the_learned_potential_A": [[-6.07, -1.17, 6.95], [-4.05, -2.34, 7.51], [-6.07, -3.5, 9.48], [-6.07, -1.17, 11.44], [-4.04, -2.33, 12.07], [-6.06, -1.17, 13.85], [-4.04, -2.33, 14.49], [-6.06, -3.5, 16.43], [-6.06, -1.17, 18.37], [-4.04, -2.33, 19.0], [-6.06, -1.17, 20.78], [-4.06, -2.33, 21.39], [-6.07, -3.5, 23.38], [-6.1, -1.08, 25.29], [-4.24, -2.4, 26.03], [-8.09, 2.33, 6.95], [-6.07, 1.16, 7.51], [-8.09, 0.0, 9.48], [-8.09, 2.33, 11.44], [-6.06, 1.17, 12.07], [-8.08, 2.33, 13.85], [-6.06, 1.17, 14.49], [-8.08, -0.0, 16.43], [-8.08, 2.33, 18.37], [-6.06, 1.17, 19.0], [-8.08, 2.33, 20.78], [-6.06, 1.17, 21.39], [-8.03, 0.01, 23.32], [-8.26, 2.38, 25.18], [-6.34, 1.2, 25.99], [-4.05, 2.33, 6.95], [-2.03, 1.16, 7.51], [-4.05, 0.0, 9.48], [-4.05, 2.33, 11.44], [-2.02, 1.17, 12.07], [-4.04, 2.33, 13.85], [-2.02, 1.17, 14.49], [-4.04, -0.0, 16.43], [-4.04, 2.33, 18.37], [-2.02, 1.17, 19.0], [-4.04, 2.33, 20.78], [-2.03, 1.17, 21.39], [-4.06, 0.01, 23.43], [-4.05, 2.34, 25.45], [-1.95, 0.93, 25.98], [-6.07, 5.83, 6.95], [-4.05, 4.66, 7.51], [-6.07, 3.5, 9.48], [-6.07, 5.83, 11.44], [-4.04, 4.67, 12.07], [-6.06, 5.83, 13.85], [-4.04, 4.67, 14.49], [-6.06, 3.5, 16.43], [-6.06, 5.83, 18.37], [-4.04, 4.67, 19.0], [-6.06, 5.83, 20.78], [-4.04, 4.66, 21.39], [-6.07, 3.52, 23.45], [-5.97, 5.86, 25.28], [-3.87, 4.91, 25.99], [-8.09, -4.67, 6.95], [-8.09, 4.66, 7.51], [-0.0, 0.0, 9.48], [-8.09, -4.67, 11.44], [-8.08, 4.67, 12.07], [-8.08, -4.67, 13.85], [-8.08, 4.67, 14.49], [0.0, 0.0, 16.43], [-8.08, -4.67, 18.37], [-8.08, 4.67, 19.0], [-8.08, -4.67, 20.78], [-8.08, 4.68, 21.39], [-0.03, 0.03, 23.32], [-8.14, -4.76, 25.28], [-8.04, 5.23, 26.29], [-2.03, 5.83, 6.95], [-8.09, -2.34, 7.51], [-2.03, 3.5, 9.48], [-2.03, 5.83, 11.44], [-8.08, -2.33, 12.07], [-2.02, 5.83, 13.85], [-8.08, -2.33, 14.49], [-2.02, 3.5, 16.43], [-2.02, 5.83, 18.37], [-8.08, -2.33, 19.0], [-2.02, 5.83, 20.78], [-8.08, -2.34, 21.39], [-2.02, 3.48, 23.44], [-1.85, 5.89, 25.19], [-7.74, -2.58, 26.2], [-2.03, -1.17, 6.95], [-2.03, 8.17, 7.51], [-4.05, 7.0, 9.48], [-2.03, -1.17, 11.44], [-2.02, 8.17, 12.07], [-2.02, -1.17, 13.85], [-2.02, 8.17, 14.49], [-4.04, 7.0, 16.43], [-2.02, -1.17, 18.37], [-2.02, 8.17, 19.0], [-2.02, -1.17, 20.78], [-2.02, 8.17, 21.37], [-4.05, 6.96, 23.31], [-2.04, -1.35, 25.19], [-2.03, 8.13, 25.62], [-2.07, 8.21, 41.05], [-5.59, 2.08, 39.48], [-7.62, 0.32, 39.5], [-8.13, 2.96, 39.49], [-2.06, 8.2, 37.73], [-7.12, 1.78, 37.14], [-4.09, 2.36, 36.55], [-8.63, 1.49, 34.84], [-6.61, 3.24, 34.84], [-6.1, 0.61, 34.84], [-4.08, 2.36, 33.16], [-2.06, 8.2, 32.45], [-7.19, 1.77, 31.81], [-2.54, 2.62, 30.38], [-4.62, 0.91, 30.38], [-5.07, 3.56, 30.38], [-6.91, 1.44, 28.28], [-4.07, 2.38, 28.16], [-5.1, -0.54, 41.05], [-0.54, 0.33, 39.48], [-2.57, -1.43, 39.5], [-3.07, 1.21, 39.49], [-5.1, -0.56, 37.73], [-2.06, 0.03, 37.14], [-9.14, 4.11, 36.55], [-3.58, -0.26, 34.84], [-1.56, 1.49, 34.84], [-3.07, 9.36, 34.84], [-9.14, 4.11, 33.12], [-5.13, -0.59, 32.58], [-2.03, -0.03, 31.8], [-7.59, 4.38, 30.28], [-9.59, 2.61, 30.03], [-8.08, -5.24, 30.22], [-1.89, 0.36, 28.27], [-8.88, 3.95, 27.88], [-1.06, 2.96, 41.05], [-4.58, -3.17, 39.48], [-6.61, -4.93, 39.5], [-7.12, -2.29, 39.49], [-1.05, 2.95, 37.73], [-6.11, -3.47, 37.14], [-5.1, 7.62, 36.55], [-7.62, -3.76, 34.84], [-5.6, -2.01, 34.84], [-7.11, 5.86, 34.84], [-5.09, 7.62, 33.13], [-1.01, 2.93, 32.58], [-6.1, -3.48, 31.82], [-3.61, 7.96, 30.05], [-5.62, 6.19, 30.21], [-4.11, -1.7, 30.29], [-6.15, -3.57, 28.17], [-3.18, -2.62, 27.89], [-6.11, 4.71, 41.05], [-1.55, 5.58, 39.48], [-3.58, 3.82, 39.5], [-4.08, 6.46, 39.49], [-6.11, 4.7, 37.73], [-3.08, 5.28, 37.14], [-8.13, -1.14, 36.55], [-4.59, 4.99, 34.84], [-2.57, 6.74, 34.84], [-2.06, 4.11, 34.84], [-8.14, -1.14, 33.13], [-6.11, 4.74, 32.57], [-3.05, 5.33, 31.8], [-6.65, -0.85, 30.26], [-8.63, -2.64, 30.29], [-9.21, -0.03, 30.03], [-3.44, 5.29, 28.27], [-8.31, -1.33, 27.9]], "relaxed_positions_A": [[-6.07, -1.17, 6.95], [-4.05, -2.34, 7.51], [-6.07, -3.5, 9.48], [-6.07, -1.17, 11.44], [-4.04, -2.33, 12.07], [-6.06, -1.17, 13.85], [-4.04, -2.33, 14.49], [-6.06, -3.5, 16.43], [-6.06, -1.17, 18.37], [-4.04, -2.33, 19.0], [-6.06, -1.17, 20.78], [-4.06, -2.34, 21.43], [-6.07, -3.5, 23.38], [-6.1, -1.1, 25.37], [-4.2, -2.34, 25.97], [-8.09, 2.33, 6.95], [-6.07, 1.16, 7.51], [-8.09, 0.0, 9.48], [-8.09, 2.33, 11.44], [-6.06, 1.17, 12.07], [-8.08, 2.33, 13.85], [-6.06, 1.17, 14.49], [-8.08, 0.0, 16.43], [-8.08, 2.33, 18.37], [-6.06, 1.17, 19.0], [-8.08, 2.33, 20.78], [-6.06, 1.17, 21.42], [-8.01, -0.02, 23.32], [-8.23, 2.39, 25.23], [-6.33, 1.24, 26.03], [-4.05, 2.33, 6.95], [-2.03, 1.16, 7.51], [-4.05, 0.0, 9.48], [-4.05, 2.33, 11.44], [-2.02, 1.17, 12.07], [-4.04, 2.33, 13.85], [-2.02, 1.17, 14.49], [-4.04, 0.0, 16.43], [-4.04, 2.33, 18.37], [-2.02, 1.17, 19.0], [-4.04, 2.33, 20.78], [-2.03, 1.17, 21.42], [-4.07, 0.01, 23.4], [-4.05, 2.35, 25.44], [-1.99, 0.92, 26.03], [-6.07, 5.83, 6.95], [-4.05, 4.66, 7.51], [-6.07, 3.5, 9.48], [-6.07, 5.83, 11.44], [-4.04, 4.67, 12.07], [-6.06, 5.83, 13.85], [-4.04, 4.67, 14.49], [-6.06, 3.5, 16.43], [-6.06, 5.83, 18.37], [-4.04, 4.67, 19.0], [-6.06, 5.83, 20.78], [-4.04, 4.66, 21.42], [-6.07, 3.54, 23.43], [-5.97, 5.89, 25.36], [-3.85, 4.89, 26.04], [-8.09, -4.67, 6.95], [-8.09, 4.66, 7.51], [-0.0, 0.0, 9.48], [-8.09, -4.67, 11.44], [-8.08, 4.67, 12.07], [-8.08, -4.67, 13.85], [-8.08, 4.67, 14.49], [0.0, 0.0, 16.43], [-8.08, -4.67, 18.37], [-8.08, 4.67, 19.0], [-8.08, -4.67, 20.78], [-8.08, 4.69, 21.42], [-0.02, 0.06, 23.31], [-8.11, -4.77, 25.36], [-8.01, 5.21, 26.28], [-2.03, 5.83, 6.95], [-8.09, -2.34, 7.51], [-2.03, 3.5, 9.48], [-2.03, 5.83, 11.44], [-8.08, -2.33, 12.07], [-2.02, 5.83, 13.85], [-8.08, -2.33, 14.49], [-2.02, 3.5, 16.43], [-2.02, 5.83, 18.37], [-8.08, -2.33, 19.0], [-2.02, 5.83, 20.78], [-8.07, -2.35, 21.42], [-1.99, 3.49, 23.43], [-1.89, 5.92, 25.23], [-7.61, -2.68, 26.29], [-2.03, -1.17, 6.95], [-2.03, 8.17, 7.51], [-4.05, 7.0, 9.48], [-2.03, -1.17, 11.44], [-2.02, 8.17, 12.07], [-2.02, -1.17, 13.85], [-2.02, 8.17, 14.49], [-4.04, 7.0, 16.43], [-2.02, -1.17, 18.37], [-2.02, 8.17, 19.0], [-2.02, -1.17, 20.78], [-2.02, 8.17, 21.4], [-4.07, 6.95, 23.3], [-2.04, -1.3, 25.2], [-2.03, 8.16, 25.48], [-2.09, 8.18, 40.87], [-5.61, 2.05, 39.3], [-7.64, 0.29, 39.31], [-8.14, 2.93, 39.3], [-2.08, 8.17, 37.54], [-7.14, 1.75, 36.95], [-4.1, 2.33, 36.36], [-8.65, 1.46, 34.65], [-6.63, 3.2, 34.65], [-6.12, 0.58, 34.65], [-4.1, 2.34, 33.02], [-2.07, 8.17, 32.33], [-7.18, 1.74, 31.76], [-2.56, 2.6, 30.27], [-4.63, 0.88, 30.27], [-5.09, 3.53, 30.28], [-6.96, 1.47, 28.3], [-4.1, 2.35, 28.11], [-5.12, -0.58, 40.87], [-0.55, 0.3, 39.3], [-2.58, -1.46, 39.31], [-3.09, 1.18, 39.3], [-5.11, -0.59, 37.54], [-2.08, -0.0, 36.95], [-9.16, 4.08, 36.36], [-3.6, -0.29, 34.65], [-1.57, 1.45, 34.65], [-3.09, 9.33, 34.65], [-9.14, 4.07, 32.96], [-5.16, -0.6, 32.42], [-2.05, -0.03, 31.75], [-7.62, 4.33, 30.22], [-9.65, 2.6, 30.0], [-8.1, -5.24, 30.1], [-1.94, 0.29, 28.29], [-8.95, 3.93, 27.86], [-1.08, 2.92, 40.87], [-4.6, -3.2, 39.3], [-6.63, -4.96, 39.31], [-7.13, -2.32, 39.3], [-1.07, 2.91, 37.54], [-6.12, -3.51, 36.95], [-5.12, 7.58, 36.36], [-7.64, -3.79, 34.65], [-5.62, -2.05, 34.65], [-7.13, 5.83, 34.65], [-5.11, 7.6, 32.96], [-1.02, 2.87, 32.42], [-6.11, -3.49, 31.75], [-3.62, 7.91, 30.0], [-5.66, 6.15, 30.08], [-4.11, -1.74, 30.22], [-6.2, -3.62, 28.22], [-3.13, -2.7, 27.85], [-6.13, 4.68, 40.87], [-1.56, 5.55, 39.3], [-3.6, 3.79, 39.31], [-4.1, 6.43, 39.3], [-6.12, 4.66, 37.54], [-3.09, 5.25, 36.95], [-8.15, -1.17, 36.36], [-4.61, 4.96, 34.65], [-2.58, 6.71, 34.65], [-2.08, 4.08, 34.65], [-8.15, -1.18, 32.96], [-6.11, 4.74, 32.41], [-3.07, 5.3, 31.76], [-6.65, -0.9, 30.14], [-8.66, -2.63, 30.22], [-9.21, -0.03, 29.99], [-3.38, 5.25, 28.3], [-8.33, -1.28, 27.86]], "largest_force_eV_per_A": 0.041}, "notes_on_the_results": {"warnings": ["The 4f electrons of Nd are held in the core, as for a trivalent atom. The earlier builds, which ran the first relaxations and any first HSE06 run, had pslibrary's PAW files with an added f projector that was set by agreement with VASP."]}, "run_times": ["structure search with the learned potential PET-MAD and D3 (177 atoms): 362 s on 16 vCPUs (AMD EPYC).", "r²SCAN+rVV10 potentials and edges of a bulk crystal in our DFT code (5 atoms): 5 s on 16 vCPUs (AMD EPYC).", "HSE06 band edges of a bulk crystal in our DFT code (5 atoms): 8 s on 16 vCPUs (AMD EPYC).", "r²SCAN+rVV10 relaxation of a slab in our DFT code, 2 runs (177 atoms): 4,089 to 6,132 s each on 16 vCPUs (AMD EPYC).", "r²SCAN+rVV10 single point of a slab in our DFT code (177 atoms): 2,590 s on 60 vCPUs (Intel Xeon).", "r²SCAN+rVV10 relaxation of a slab in our DFT code, 6 runs (72 to 177 atoms): 53 to 1,366 s each on 16 vCPUs (AMD EPYC).", "r²SCAN+rVV10 single point of a slab in our DFT code, 4 runs (72 to 105 atoms): 80 to 198 s each on 16 vCPUs (AMD EPYC, Intel Xeon).", "r²SCAN+rVV10 single point of a slab in our DFT code, 2 runs (177 atoms): 331 to 600 s each on 60 vCPUs (AMD EPYC, Intel Xeon).", "r²SCAN+rVV10 single point of a slab in our DFT code, 4 runs (177 atoms): 404 to 1,609 s each on 32 vCPUs (AMD EPYC, Intel Xeon).", "r²SCAN+rVV10 single point of a slab in our DFT code, 4 runs (72 to 105 atoms): 60 to 672 s each on 16 vCPUs (AMD EPYC, Intel Xeon).", "potentials and band edges of a bulk crystal in our DFT code, in r²SCAN+rVV10 (5 atoms): 8 s on 16 vCPUs (Intel Xeon).", "r²SCAN+rVV10 relaxation of a slab in our DFT code (177 atoms): 424 s on 32 vCPUs (Intel Xeon).", "HSE06 band edges of La₂O₂S, at listed points and over the zone, in our DFT code (5 atoms): 16 s on 16 vCPUs (AMD EPYC)."]}